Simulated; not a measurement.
{"formula": "La2Ni3Sb4", "space_group": "P-4m2", "property": "orbital make-up of the electronic states", "method": {"name": "r²SCAN, with Löwdin's projections of the states", "program": "our DFT code", "known_error": "In our tests on 61 crystals, our DFT code and VASP agreed within 0.05 eV on a centre and 1 point on a share nine times in ten, but another choice of orbitals often changes a share by 10 to 60% of itself, and typically moves a centre by 0.1 eV, or by 0.3 for an early metal's d and 0.7 for a metal's p."}, "notes": ["Our DFT code projects the states on free atoms' orbitals, made orthogonal by Löwdin's method, and our own script averages over energy, so counts and shares are approximate.", "A shell's centre is the mean energy of the middle 80% of its filled states, over all its element's atoms, and its marks are the means around their 10% and 90% points. Its count includes its share of the bonds, so a formally empty shell has one too.", "Energies are from the Fermi level, and states are counted down to −12 eV, or −17 for La 5d, Sb 5s and Sb 5p. A shell may have gaps between its marks, so its centre is a mean and needn't be a level. Weight in a distant band can pull a mark far out, and the centre too.", "Densities of states are of both spins, and are converged to about 5%, except beside narrow peaks and in dips. Those at the Fermi level are averaged over about 0.1 eV, so beside a steep edge they take in its tail.", "The rest of the states lies in shells that aren't named, such as most elements' outer s, or in no orbital, as between the atoms. Most metals' empty p shells aren't projected on, so their neighbours' counts and shares take in part of that weight.", "The d shell of La is wide enough to take in part of the neighbours' states, so its weight in the filled states and at the Fermi level can be too high.", "The f shell of La is empty in the free atom, so its count is mixed in from other states, and its weight in the filled states and at the Fermi level depends much on the projection.", "These states are calculated without spin–orbit coupling, which would split Sb 5p."], "structure": {"cell": {"a": 4.397, "c": 10.47}, "sites": [["La", "2g", 0, 0.5, 0.2565], ["Ni", "1a", 0, 0, 0], ["Ni", "1b", 0.5, 0.5, 0], ["Ni", "1c", 0.5, 0.5, 0.5], ["Sb", "2g", 0, 0.5, 0.607], ["Sb", "2g", 0, 0.5, 0.8868]], "relaxed_in": "r²SCAN", "starting_structure": "a guess, made by putting other elements into a known structure and scaling its cell"}, "values": {"filled_shells": {"La 5d": {"electrons_per_atom": 2.3, "centre_eV": -2.52, "lower_mark_eV": null, "upper_mark_eV": -0.5}, "La 4f": {"electrons_per_atom": 0.2, "centre_eV": -1.69, "lower_mark_eV": -5.1, "upper_mark_eV": -0.2}, "Ni 3d": {"electrons_per_atom": 9.0, "centre_eV": -1.93, "lower_mark_eV": -3.4, "upper_mark_eV": -0.8}, "Sb 5s": {"electrons_per_atom": 1.6, "centre_eV": -9.96, "lower_mark_eV": -11.2, "upper_mark_eV": -6.0}, "Sb 5p": {"electrons_per_atom": 3.5, "centre_eV": -3.48, "lower_mark_eV": -5.7, "upper_mark_eV": -1.0}}, "states_at_the_fermi_level_per_eV_per_atom": 0.44, "mean_states_per_eV_per_atom_in_ranges_from_the_fermi_level": {"−1.5 to 0 eV": 0.89, "−0.3 to 0 eV": 0.49, "0 to 0.3 eV": 0.33, "0 to 1.5 eV": 0.45}, "shares_at_the_fermi_level_percent": {"Ni 3d": 36, "Sb 5p": 27, "La 5d": 23, "La 4f": 5, "Sb 5s": 2, "the rest": 6}, "states_at_the_fermi_level_per_eV_per_atom_of_its_element": {"La 5d": 0.46, "La 4f": 0.1, "Ni 3d": 0.48, "Sb 5s": 0.023, "Sb 5p": 0.26}}, "ground_state": {"method": "r²SCAN", "program": "our DFT code", "energy_above_hull_meV_per_atom": 36, "magnetic_order": "none"}, "notes_on_the_results": {"notes": ["Part of La 5d lies far down, among the s bands, which pull its lower mark down to −8.1 eV, so that isn't given as a value.", "Within 1.5 eV of the Fermi level the density of states, per eV and atom and averaged over about 0.1 eV, is highest (1.89) at the lower end of that range. Within 1.5 eV of the Fermi level it is lowest (0.21) at +0.40 eV."]}, "run_times": {"this_property": ["Our DFT code, r²SCAN single point with density of states (9 atoms, 256 k-points, 1,575-point k-mesh for the density of states): 35 s on 16 vCPUs (AMD EPYC)."]}}